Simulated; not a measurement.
{"title": "Ordered monolayers of R–PO(OH)₂ (R = dodecyl) on bare W(110)", "method": "Plane-wave PAW DFT in VASP 6.6.1, at 0 K with no vibrations. rev-vdW-DF2 relaxed the structures, and r²SCAN+rVV10, optB88-vdW and BEEF-vdW are single points on those. The three vdW-DFs use VASP's recommended PAW datasets at 500 eV, and r²SCAN+rVV10 harder ones at 600 eV. The single points have real-space projectors, a dipole correction and on a metal a finer mesh of k-points than the relaxations. Smearing is Gaussian, of 0.15 eV on a metal and otherwise 0.03, and energies are extrapolated to none. At each density, rigid molecules with extended chains were packed from random starts, the learned potential PET-MAD-S with D3 relaxed and varied the best of those, and DFT relaxed the lowest few. The free molecule is the lowest of up to four conformers, with its chain extended. A second search on the potential began from the lowest arrangements of the heads and their protons that it had found with ethyl tails.", "known_errors": "This kind of calculation missed our marks against measured monolayers, each of which was compared at its measured density, or else at the one with the lowest energy per molecule. For 33 layers the change of work function was off by 0.5 to 0.6 eV (69 to 87%, by the functional), mostly too negative, which is about as poor as guessing one value. Only 8 of those were measured from a clean face, and there rev-vdW-DF2 was off by 0.4 eV (56%). The tilts of 22 were off by 23° (109%), mostly too large. The thicknesses of 13 were off by 18%, and the densities of 18 by 19%, both mostly too small. The energies are unchecked. A second, harder search of 55 random layers found a packing over 0.1 eV lower for 3 of them, by up to 0.3 eV (16%). It moved their changes of work function, which depend strongly on the packing, by about 0.14 eV (12%) on average, and by up to 1.6 eV. Finer k-points moved 16 layers' energies by at most 0.02 eV (0.3% on average). The layer is a perfect crystal with at most three molecules in its cell, on a flat face. So small a cell can space the heads unevenly, which overstates a layer's crowding. A real layer has disordered chains, domains and pinholes, and may rebuild the face, as thiolates do on Cu, Ag and Au by binding adatoms. The search started from the stated form of the head, with acidic protons free to move, so another form may be lower. No barrier to forming the layer, or to its falling apart, was calculated. The energies leave out the entropy that a gas loses on binding, and any solvent, so they don't by themselves say which density forms. ", "face": {"name": "bare W(110)", "made": "The slab was cut from the bulk crystal, with 4 atomic layers. The lowest 2 are held at the bulk's places. It keeps the lattice constants of r²SCAN+rVV10, and was relaxed again in each layer's own cell."}, "molecule": {"formula": "C₁₂H₂₇O₃P", "smiles": "OP(=O)(O)CCCCCCCCCCCC", "R": "dodecyl"}, "equation": "R–PO(OH)₂ → RPO₃H* + ½ H₂", "notation": "* marks what is on the face, and a negative energy is downhill from the clean face and the gas. A tilt is from the face's normal, and the thickness runs from the clean face's highest atom to each molecule's highest, both other than H, and is averaged over the cell's molecules. The change of work function is that of the vacuum level over the face, against that under the slab.", "layers": [{"molecules_per_nm²": 4.72, "area_per_molecule_Å²": 21.2, "molecules_in_the_cell": 1, "k_points": "9×10", "energy_of_the_equation_per_molecule_eV": {"rev-vdW-DF2": -3.81, "r²SCAN+rVV10": -4.05, "optB88-vdW": -4.3, "BEEF-vdW": -3.09}, "energy_per_area_in_rev-vdW-DF2_eV_per_nm²": -18.0, "change_of_work_function_eV": {"rev-vdW-DF2": -3.13, "r²SCAN+rVV10": -3.23, "optB88-vdW": -3.1, "BEEF-vdW": -3.01}, "work_function_of_the_clean_slab_eV": {"rev-vdW-DF2": 5.07, "r²SCAN+rVV10": 5.02, "optB88-vdW": 5.07, "BEEF-vdW": 5.07}, "tilt_of_each_tail_degrees": [34], "thickness_Å": 15.9, "gauche_bonds_within_the_cell's_tails": 0, "each_molecule's_bonds_to_the_face_Å": ["O–W 2.19, O–W 2.21, O–W 2.41"], "packings_relaxed_with_the_potential": 240, "DFT's_other_packings_above_it_eV_per_molecule": [0.07, 0.17]}, {"molecules_per_nm²": 4.04, "area_per_molecule_Å²": 24.7, "molecules_in_the_cell": 2, "k_points": "4×9", "energy_of_the_equation_per_molecule_eV": {"rev-vdW-DF2": -3.65, "r²SCAN+rVV10": -3.86, "optB88-vdW": -4.12, "BEEF-vdW": -2.99}, "energy_per_area_in_rev-vdW-DF2_eV_per_nm²": -14.7, "change_of_work_function_eV": {"rev-vdW-DF2": -2.87, "r²SCAN+rVV10": -2.99, "optB88-vdW": -2.84, "BEEF-vdW": -2.76}, "work_function_of_the_clean_slab_eV": {"rev-vdW-DF2": 5.12, "r²SCAN+rVV10": 5.02, "optB88-vdW": 5.07, "BEEF-vdW": 5.07}, "tilt_of_each_tail_degrees": [45, 43], "thickness_Å": 14.3, "gauche_bonds_within_the_cell's_tails": 0, "each_molecule's_bonds_to_the_face_Å": ["O–W 2.15, O–W 2.18, O–W 2.64", "O–W 2.18, O–W 2.23, O–W 2.44"], "packings_relaxed_with_the_potential": 238, "DFT's_other_packings_above_it_eV_per_molecule": [0.08, 0.14]}, {"molecules_per_nm²": 3.54, "area_per_molecule_Å²": 28.3, "molecules_in_the_cell": 1, "k_points": "7×9", "energy_of_the_equation_per_molecule_eV": {"rev-vdW-DF2": -3.59, "r²SCAN+rVV10": -3.78, "optB88-vdW": -4.09, "BEEF-vdW": -3.06}, "energy_per_area_in_rev-vdW-DF2_eV_per_nm²": -12.7, "change_of_work_function_eV": {"rev-vdW-DF2": -2.14, "r²SCAN+rVV10": -2.28, "optB88-vdW": -2.1, "BEEF-vdW": -2.06}, "work_function_of_the_clean_slab_eV": {"rev-vdW-DF2": 5.06, "r²SCAN+rVV10": 5.02, "optB88-vdW": 5.06, "BEEF-vdW": 5.05}, "tilt_of_each_tail_degrees": [50], "thickness_Å": 13.1, "gauche_bonds_within_the_cell's_tails": 0, "each_molecule's_bonds_to_the_face_Å": ["O–W 2.12, O–W 2.17"], "packings_relaxed_with_the_potential": 234, "DFT's_other_packings_above_it_eV_per_molecule": [0.13, 0.2]}], "between_the_densities": {"molecules_per_nm²_with_the_lowest_energy_per_molecule": {"rev-vdW-DF2": 4.72, "r²SCAN+rVV10": 4.72, "optB88-vdW": 4.72, "BEEF-vdW": 4.72}, "one_density_is_within_0.05_eV_of_the_lowest_in_every_method": true, "energy_of_each_added_molecule_eV": {"from 3.54 to 4.04 per nm²": {"rev-vdW-DF2": -4.0, "r²SCAN+rVV10": -4.4, "optB88-vdW": -4.4, "BEEF-vdW": -2.5}, "from 4.04 to 4.72 per nm²": {"rev-vdW-DF2": -4.8, "r²SCAN+rVV10": -5.2, "optB88-vdW": -5.4, "BEEF-vdW": -3.7}}, "note": "An added molecule's energy is a small difference between two layers, which magnifies their errors several times."}, "structure_of_one_layer": {"molecules_per_nm²": 4.72, "cell_Å": [[0.913, 5.162, 0.0], [-3.65, 2.581, 0.0], [0.0, 0.0, 42.0]], "atoms_Å": ["W -2.74 3.87 1.00 held", "W -1.83 5.16 3.24 held", "W -1.82 1.29 5.48", "W -0.91 2.59 7.66", "W 0.00 3.87 1.00 held", "W 0.00 0.00 3.24 held", "W -2.74 3.87 5.48", "W -1.83 5.16 7.68", "W -1.83 1.29 1.00 held", "W -0.91 2.58 3.24 held", "W 0.00 3.87 5.49", "W -3.66 2.58 7.73", "O 1.70 2.54 9.89", "P 0.68 3.55 10.40", "O 0.87 4.99 9.91", "O -0.77 2.92 10.04", "C 0.74 3.52 12.20", "C 2.04 4.08 12.80", "C 2.16 3.74 14.29", "C 3.43 4.27 14.95", "C 3.55 3.87 16.42", "C 4.81 4.39 17.10", "C 4.93 3.96 18.57", "C 6.19 4.47 19.26", "C 6.31 4.03 20.71", "C 7.56 4.55 21.41", "C 7.69 4.11 22.87", "C 8.94 4.66 23.56", "H -1.48 3.65 10.12", "H -0.14 4.05 12.60", "H 0.62 2.45 12.48", "H 2.06 5.18 12.65", "H 2.91 3.69 12.24", "H 2.12 2.64 14.41", "H 1.28 4.13 14.83", "H 3.47 5.37 14.86", "H 4.32 3.89 14.40", "H 3.51 2.76 16.50", "H 2.66 4.23 16.97", "H 4.84 5.49 17.04", "H 5.70 4.04 16.54", "H 4.91 2.85 18.62", "H 4.04 4.30 19.12", "H 6.21 5.58 19.21", "H 7.09 4.14 18.69", "H 6.30 2.92 20.76", "H 5.41 4.36 21.27", "H 7.57 5.66 21.37", "H 8.46 4.23 20.85", "H 6.79 4.42 23.43", "H 7.69 3.00 22.91", "H 9.02 4.31 24.60", "H 8.93 5.76 23.57", "H 9.85 4.34 23.03"]}, "run_times": ["rev-vdW-DF2 relaxation of a molecule in VASP, with the learned potential PET-MAD-S choosing the steps, 4 runs (43 atoms): 391 to 605 s each on 32 vCPUs (AMD EPYC, Intel Xeon).", "single points of a molecule in VASP, in rev-vdW-DF2, optB88-vdW, BEEF-vdW (43 atoms): 412 s on 32 vCPUs (AMD EPYC).", "single points of a molecule in VASP, in r²SCAN+rVV10 (43 atoms): 683 s on 32 vCPUs (AMD EPYC).", "rev-vdW-DF2 relaxation of a molecule in VASP, with the learned potential PET-MAD-S choosing the steps (2 atoms): 160 s on 8 vCPUs (AMD EPYC).", "single points of a molecule in VASP, in rev-vdW-DF2, optB88-vdW, BEEF-vdW (2 atoms): 206 s on 8 vCPUs (AMD EPYC).", "single points of a molecule in VASP, in r²SCAN+rVV10 (2 atoms): 183 s on 8 vCPUs (AMD EPYC).", "search over packings with the learned potential PET-MAD-S and D3, 12 runs (24 to 58 atoms): 120 to 538 s each on 16 vCPUs (AMD EPYC, Intel Xeon).", "rev-vdW-DF2 relaxation in VASP, with the learned potential PET-MAD-S choosing the steps, 10 runs (54 to 112 atoms): 1,258 to 8,623 s each on 32 vCPUs (AMD EPYC).", "rev-vdW-DF2 relaxation in VASP, with the learned potential PET-MAD-S choosing the steps, 9 runs (12 to 28 atoms): 686 to 3,118 s each on 16 vCPUs (AMD EPYC, Intel Xeon).", "single points in VASP, in rev-vdW-DF2, optB88-vdW, BEEF-vdW, 5 runs (54 to 112 atoms): 1,674 to 4,656 s each on 32 vCPUs (AMD EPYC, Intel Xeon).", "single points in VASP, in r²SCAN+rVV10, 6 runs (12 to 112 atoms): 3,696 to 7,123 s each on 32 vCPUs (AMD EPYC, Intel Xeon).", "single points in VASP, in rev-vdW-DF2, with spin, 3 runs (54 to 112 atoms): 744 to 1,303 s each on 32 vCPUs (AMD EPYC).", "single points in VASP, in rev-vdW-DF2, optB88-vdW, BEEF-vdW, 5 runs (12 to 28 atoms): 2,226 to 5,491 s each on 16 vCPUs (AMD EPYC).", "search over packings with the learned potential PET-MAD-S and D3, 6 runs (52 to 112 atoms): 205 to 1,076 s each on 32 vCPUs (AMD EPYC, Intel Xeon)."]}